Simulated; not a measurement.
{"formula": "Ca3Lu4O9", "space_group": "R3", "property": "surface energy and band edges", "of": {"face": "(1 0 -1 4)", "terminations": ["O, with Ca at 0.34 Å beneath it as cut", "Lu, with O at 0.09 Å beneath it as cut"]}, "method": {"name": "r²SCAN on a slab", "program": "dft"}, "notes": ["The cut breaks 11.7 Lu–O (2.17 to 2.42 Å) and 6.7 Ca–O (2.29 to 2.68 Å) bonds per nm², for the two new faces together.", "The slab's two sides differ, so its energy and stress are their means, and any pair of numbers is in the order of the terminations.", "The slab is bare and stoichiometric. A learned potential (PET-OMat) chose its cut.", "The remaining notes are on the crystal's structure and ground state.", "The gap in r²SCAN is typically 20 to 30% too narrow, by our tests."], "caution": "Some of these results are doubtful; see the notes after them.", "structure": {"cell": {"a": 5.705, "c": 24.493}, "sites": [["Ca", "3a", 0, 0, 0], ["Ca", "3a", 0, 0, 0.1749], ["Ca", "3a", 0, 0, 0.5614], ["Lu", "3a", 0, 0, 0.3054], ["Lu", "3a", 0, 0, 0.4308], ["Lu", "3a", 0, 0, 0.7431], ["Lu", "3a", 0, 0, 0.8702], ["O", "9b", 0.0246, 0.7167, 0.3701], ["O", "9b", 0.0585, 0.3444, 0.4793], ["O", "9b", 0.0575, 0.7159, 0.919]], "relaxed_in": "r²SCAN", "starting_structure": "a guess, made by putting other elements into another crystal's structure, and relaxing or resizing it with learned potentials", "slab": {"atoms": 80, "thickness_A": 19.2, "surface_cell": {"a": 5.71, "b": 10.49, "gamma": 90.0}}}, "values": {"mean_surface_energy_J_per_m2": null, "ionisation_energy_eV": null, "electron_affinity_eV": null}, "ground_state": {"method": "r²SCAN", "program": "dft", "energy_above_hull_meV_per_atom": 96, "magnetic_order": "none"}, "notes_on_the_results": {"notes": ["As cut, the slab has an electric field inside, from a polar cut or from charge that passes between its sides, and it wasn't relaxed. Another termination of this face needn't have one. Such a field tilts a slab's levels, and makes its energy depend on its thickness. So its figures are unreliable, and none is given as a value."], "on_the_method": {"known_error": "None applies, since it gives no value."}}, "run_times": {"this_property": ["The learned potential PET-OMat, first guess at the structure, which DFT may not use (16 atoms): 6 s on 4 vCPUs (AMD EPYC).", "The learned potential PET-OMat, screening and relaxations of candidate slabs, 6 runs (at most 128 atoms): from 92 s (1 face) to 7.6 min (15 faces) on 16 vCPUs, summing to 22 min.", "r²SCAN single point, 26 runs: from 26 s (32 atoms, 36 k-points) to 15 min (80 atoms, 70 k-points, cell with vacuum) on 16 vCPUs, summing to 2.3 h.", "r²SCAN single point, 6 runs (16 atoms): from 31 s (48 k-points) to 62 s (72 k-points) on 4 vCPUs (Intel Xeon), summing to 4.3 min.", "r²SCAN single point (192 atoms, 20 k-points, cell with vacuum): 37 min on 32 vCPUs (Intel Xeon).", "r²SCAN single point with band energies, 2 runs (16 atoms, bands at 1 k-point): 12 s (32 k-points) and 16 s (25 k-points) on 4 vCPUs (Intel Xeon).", "HSE06 single point with band energies (16 atoms, 25 k-points, bands at 1 k-point): 28 s on 16 vCPUs (Intel Xeon).", "Together these used 62 vCPU-hours.", "These runs were for 10 cuts of its faces together."]}}